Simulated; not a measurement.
{"reaction": "SiH2I2 + BCl3 → SiHClI2 + BHCl2", "what": "Exchange of ligands in the gas: H on Si changes places with Cl on the B of BCl3.", "about": "One reaction of two uncharged molecules in the gas. The first is a precursor for atomic layer or chemical vapour deposition, a fragment of one or the product of its earlier exchanges, and the other a co-reactant, etchant, by-product or radical that it may meet. Such reactions run where doses overlap, and are only analogues of those on a surface. The reaction was listed by rule, so the same pair may react faster in another way, and its molecules may never have been made. Each is taken as a monomer, though some, such as BH3 and many of Al's, dimerise. Formulas show which atoms are joined, and no multiple bonds.", "method": {"program": "PySCF 2.15.1, in Gaussian basis sets with density fitting. Elements beyond Kr have scalar-relativistic core potentials, and lighter ones no relativity.", "search": "The learned potential OrbMol-v2 searched each molecule's shapes, conformers and spins. It sought the path from random guesses with the bonds half made, and by drawing the free molecules together, and followed each saddle down on both sides. Isomers of one complex are taken to interconvert freely.", "structures": "The lowest few forms of each molecule and the lowest path's saddles were relaxed in ωB97X-D3(BJ), in def2-TZVP with def2-SVP on C and H. So were that path's intermediates, and the reactants' complex and the deepest one where the potential binds them by over 34 kJ/mol, in one whole spin. That functional also gave the harmonic vibrations (by finite differences), the dipoles, the Mayer bond orders and the Hirshfeld charges, whose free atoms are spherical, spin-restricted Hartree–Fock ones.", "energies": "Single points on those structures in def2-TZVPD, with no counterpoise correction. ωB97M-V is the main method, and each molecule has the spin that is lowest in it. Open shells are unrestricted, and so is a singlet saddle, pair's complex or molecule with a partly filled d shell, where ωB97X-D3(BJ) finds that lower. Those states were tested for stability only in that functional, from which the others start. The d⁰ molecules of Cr, Ru and Os were tested too, unless a doubt says otherwise, but are taken as open shells only where all four functionals prefer that by 8 kJ/mol or more, since exact exchange favours it. Other singlet molecules are restricted and untested. r²SCAN has no exact exchange, and usually puts barriers too low. Spin–orbit coupling is left out, but for the levels of free O, OH and halogen atoms, which are from separate first-order PBE0 runs in our DFT code.", "CCSD(T)": "On restricted Hartree–Fock orbitals with a frozen core, in def2-TZVPP, plus MP2's change on going to def2-QZVPP. It isn't extrapolated to a complete basis. Transition metals' outer s and p shells, and the d shells of Ga to Br and In to I, are correlated in these valence bases with no counterpoise correction, which overbinds their saddles and complexes (by up to 26 kJ/mol, or 39%, in a few tests in MP2).", "thermal_terms": "Ideal gases at 1 bar, of rigid rotors with unscaled harmonic vibrations, each in one conformer. The entropy of modes under about 100 cm⁻¹ is damped by Grimme's formula. All the methods share these terms.", "rates": "Transition-state theory from the free reactants over each saddle, with Eckart's tunnelling. That is in series with their meeting, as hard spheres 5 Å across, and with the products' parting, by detailed balance with such a meeting (or for a single product, with its falling apart at kT/h). They're forward rates, in the limit of high pressure, with any complex in a steady state. An error of 10 kJ/mol changes one eightfold at 300 °C. The shared entropies' error can be tenfold too, and isn't in the spread."}, "known_errors": ["Against measurements on small molecules, ωB97M-V missed three of our five marks. Its reaction enthalpies are off by 7 kJ/mol on average (8%) in 27 cases with no transition metal, which passed, and by 20 (24%) in 14 with one, which missed. Its 16 rates of abstraction are off threefold on average, which passed. Its 12 other rates are off twentyfold, and their changes between like cases by 106%, which missed. The worst are its only two of transition metals: Ti(NMe2)4 with NH3 is ten million times too slow, for no known reason, and Fe(CO)4 with H2, which changes spin, 20,000 times too fast. Its 20 activation energies are off by 7 kJ/mol (42%), which missed. In that order CCSD(T), which lacks that Ti case, is off by 6%, 16%, elevenfold, eightfold and 21%. Four more cases have no calculated rate. Nearly all the rates are of silanes and germanes, and none is of Mo, W, Ru, Rh or Ir, nor of an exchange between centres, a silylation, an addition to an oxo or a transfer of O.", "In 47 random cases with a rate, most of them small, a separate search from other random starts gave one over ten times higher in 1 (2%), by 300,000 times, and over ten times lower in 2.", "DFT refines only the potential's lowest saddle for a stage, unless that fails. "], "molecules": {"SiH2I2": {"spin": "singlet", "reacting_bonds": ["Si–H 1.48 Å, order 0.94"], "charges_e": ["Si +0.24"], "dipole_D": 0.84, "symmetry_number": 2}, "BCl3": {"spin": "singlet", "reacting_bonds": ["B–Cl 1.74 Å, order 1.33"], "charges_e": ["B +0.16"], "dipole_D": 0.0, "symmetry_number": 6}, "SiHClI2": {"spin": "singlet", "reacting_bonds": ["Si–Cl 2.03 Å, order 1.21"], "charges_e": ["Si +0.25"], "dipole_D": 0.63, "symmetry_number": 1}, "BHCl2": {"spin": "singlet", "reacting_bonds": ["B–H 1.19 Å, order 0.98"], "charges_e": ["B +0.16"], "dipole_D": 0.52, "symmetry_number": 2}}, "reaction_enthalpy_at_298_K_kJ_mol": {"ωB97M-V": -15.1, "PW6B95-D3(BJ)": -15.5, "PBE0-D3(BJ)": -12.8, "r²SCAN-D4": -12.4, "CCSD(T)": -15.6, "range": "3.2 kJ/mol, 22% of their mean size", "signs": "agree"}, "of_which_zero_point_kJ_mol": 2.2, "reaction_entropy_at_298_K_J_mol_K": 14.7, "ωB97M-V_reaction_free_energy_at_1_bar_kJ_mol": {"100 °C": -20.4, "200 °C": -21.7, "300 °C": -22.9, "400 °C": -24.0}, "paths": [{"whole_spin": "singlet", "tries": 192, "path": "The lowest found. A lower one may exist.", "stages": [{"saddle_between": "the reactants' complex and the products' complex, by descents in DFT", "imaginary_mode_cm-1": "163i", "enthalpy_over_the_free_reactants_at_298_K_kJ_mol": {"ωB97M-V": 92.6, "PW6B95-D3(BJ)": 82.2, "PBE0-D3(BJ)": 74.8, "r²SCAN-D4": 82.2, "CCSD(T)": 94.1, "range": "19.3 kJ/mol, 23% of their mean size", "signs": "agree"}, "of_which_zero_point_kJ_mol": 5.7, "entropy_at_298_K_J_mol_K": -169.7, "parting": ["Si–H 1.64 Å, order 0.48", "B–Cl 1.90 Å, order 0.88"], "forming": ["Si–Cl 2.44 Å, order 0.52", "B–H 1.31 Å, order 0.47"], "other_bonds_between_the_two": ["Si–B 2.52 Å, order 0.12"], "charge_on_the_first_reactants_atoms_e": 0.13, "structure_Å": "I 0.00 0.00 0.00; Si 0.21 -1.65 -1.75; H -1.40 -1.41 -1.96; H 1.32 -2.48 -1.26; I 0.76 -0.76 -3.90; Cl -3.10 -2.59 -0.64; B -2.14 -2.47 -2.13; Cl -0.80 -3.81 -2.24; Cl -2.96 -2.19 -3.68"}]}], "rates": {"°C": [100, 200, 300, 400], "log10_rate_constant_cm3_per_molecule_and_s": {"ωB97M-V": [-28.3, -25.5, -23.7, -22.4], "PW6B95-D3(BJ)": [-26.9, -24.4, -22.8, -21.6], "PBE0-D3(BJ)": [-25.9, -23.6, -22.1, -21.0], "r²SCAN-D4": [-26.9, -24.4, -22.8, -21.6], "CCSD(T)": [-28.6, -25.7, -23.8, -22.5], "range": [2.7, 2.1, 1.7, 1.5]}, "ωB97M-V_log10_chance_per_collision": [-18.7, -16.0, -14.2, -12.9], "ωB97M-V_limited_at_300_°C_by": "a saddle", "ωB97M-V_tunnelling_factor_at_the_highest_saddle": [1.0, 1.0, 1.0, 1.0]}, "run_times": ["search over shapes, conformers and spins, with the learned potential OrbMol-v2, 4 runs (4 to 5 atoms): 9 to 21 s each on 4 vCPUs (AMD EPYC).", "ωB97X-D3(BJ) relaxations and vibrations, and single points in four functionals, in PySCF, 3 runs (4 to 5 atoms): 44 to 118 s each on 4 vCPUs (AMD EPYC).", "ωB97X-D3(BJ) relaxations and vibrations, and single points in four functionals, in PySCF (5 atoms): 156 s on 8 vCPUs (Intel Xeon).", "search for a reaction's path, with the learned potential OrbMol-v2, 2 runs (9 atoms): 118 to 207 s each on 16 vCPUs (Intel Xeon).", "ωB97X-D3(BJ) saddle search and vibrations, and single points in four functionals, in PySCF (9 atoms): 1,986 s on 8 vCPUs (AMD EPYC).", "CCSD(T) in a triple-zeta basis, and MP2 in that and a quadruple-zeta one, in PySCF (9 atoms): 1,746 s on 16 vCPUs (Intel Xeon).", "CCSD(T) in a triple-zeta basis, and MP2 in that and a quadruple-zeta one, in PySCF, 2 runs (5 atoms): 122 to 281 s each on 8 vCPUs (AMD EPYC).", "CCSD(T) in a triple-zeta basis, and MP2 in that and a quadruple-zeta one, in PySCF, 2 runs (4 atoms): 35 to 63 s each on 4 vCPUs (AMD EPYC)."]}